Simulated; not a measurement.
{"formula": "BaTi4N6", "space_group": "Cmcm", "property": "band gap", "method": {"name": "HSE06, without phonons or spin–orbit coupling, but for the values that name the coupling", "program": "dft", "known_error": "In our tests on 150 semiconductors to which it gave 1 to 4 eV, HSE06 missed the measured gap by 0.3 eV on average, and was up to about 1 eV too narrow in ionic ones."}, "notes": ["HSE06's band edges were sought on its k-mesh, at points where the ground state's bands lie at or near their edges, and where its own levels pointed to a narrower gap. So a place that symmetry doesn't fix is usually taken from those bands, and is only rough.", "Coordinates of k are in the reciprocal axes of the conventional cell."], "structure": {"cell": {"a": 3.055, "b": 10.178, "c": 16.237}, "sites": [["Ba", "4c", 0, 0.1519, 0.25], ["Ti", "8f", 0, 0.1022, 0.6331], ["Ti", "8f", 0, 0.3701, 0.5458], ["N", "4a", 0, 0, 0], ["N", "4c", 0, 0.8631, 0.25], ["N", "8f", 0, 0.2618, 0.0804], ["N", "8f", 0, 0.4768, 0.64]], "relaxed_in": "r²SCAN", "starting_structure": "a guess, made by putting other elements into a known structure and scaling its cell"}, "values": {"band_gap_eV": 1.08, "gap_type": "indirect", "valence_top_at": "near k = (0.18, 0, 0.08)", "conduction_bottom_at": "near k = (0, 0.67, 0)", "least_direct_gap_eV": 1.31, "least_direct_gap_at": "zone-boundary point k = (0, 1, 0)", "band_gap_with_spin_orbit_eV": 1.07}, "ground_state": {"method": "r²SCAN", "program": "dft", "energy_above_hull_meV_per_atom": 137, "band_gap_eV": 0.55, "magnetic_order": "none"}, "notes_on_the_results": {"notes": ["The gap with spin–orbit coupling is HSE06's, less the 0.01 eV that the coupling takes from the gap in r²SCAN on this structure."]}, "run_times": {"this_property": ["HSE06 single point with band energies (22 atoms, 54 k-points, bands at 4 k-points): 58 s on 16 vCPUs (AMD EPYC).", "r²SCAN+SOC single point with band energies (22 atoms, 54 k-points, with a search for the band edges over many further k-points): 39 s on 16 vCPUs (AMD EPYC).", "Together these used 26 vCPU-minutes.", "Of these, the runs added for a study of the band edges with spin–orbit coupling (methods run: r²SCAN+SOC) used 10 vCPU-minutes.", "A calculation may also rest on runs that weren't added for it."]}}